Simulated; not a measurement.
{"property": "ideal tensile strength", "host": "Pd2Al3", "host_structure": "D5₁₃", "load": "tension along [0 0 0 1]", "series": ["Ideal strengths of D5₁₃ Pd2Al3", "The ideal strength of D5₁₃ crystals in tension along [0 0 0 1]"], "definition": "The crystal is stretched along [0 0 0 1], which is z, with its atoms and the other five stresses relaxed. The x axis is along [2 -1 -1 0]. The ideal strength is the first peak of the true stress against the engineering strain, along a path that keeps the cell's periodicity and the symmetry that the load leaves. It is an upper bound for a crystal with no defects, and real ones usually fail far below it.", "method": "r²SCAN, PBEsol and RPBE each relaxed the crystal and followed its own path, in VASP 6.6.1 (a patched build), in a cell of 5 atoms with 1,152 k-points and Methfessel–Paxton smearing of 0.2 eV. All values are from plane waves to 600 eV and the PAW datasets Pd_sv_GW and Al. Stresses were corrected for the basis's Pulay stress. An optimiser of ours relaxed whatever the load's symmetry leaves free, until what was left should change the stress by about 1% or 0.02 GPa, though a point, even the peak, can be some 6% high where the crystal is about to give way. The highest point was then nudged, within that symmetry, and relaxed again more tightly. A fall of under 2% or 0.12 GPa isn't counted as a peak. The peak is the highest calculated point, so its strain can be off by half a step, and its stress can be about 2% low. The runs had no spin, and at the highest stress a start from parallel moments found no lower state. r²SCAN's path was tested near its highest stress, and further back if it was unstable there. The test took the phonons by finite displacements (Phonopy), at the 6 wavevectors of a supercell of 30 atoms with 81 k-points, and long waves in every direction from the elastic constants under that stress. It misses instabilities at other wavevectors, and any that has healed by that strain. Wavevectors are in the conventional cell's reciprocal vectors. There is no spin–orbit coupling, zero-point motion or temperature.", "known_errors": "On the cases calculated so far, the main method missed its check against published measurements, most of them taken from abstracts or at second hand: the limit in tension should be at least the strength of the best whiskers, nanowires and sheets, and was 2.4 times that at the median of 31 axes. But it was over 10% below in 5, mostly fcc metals along [1 1 0], whose measurements are themselves doubtful. Over all, the order was right in 84% of the pairs whose measurements differ by over 30%. In a sample of cases, a finer k-mesh with less smearing moved most peaks by under 1%, but several metals' by up to 7%. Where a curve pauses, the mesh can also decide whether that pause counts as the first peak, and so change the value severalfold. Single points in a second code, our DFT code, on the same structures gave most peak stresses within 2%, and all over 1 GPa within 6%. A metal's first slope is less certain than its peak. ", "peak_stress_GPa": {"r2SCAN": 16.9, "PBEsol": 16.0, "RPBE": 13.2}, "agreement": "The methods span 3.7 GPa, or 24% of their mean size.", "strain_at_the_peak_percent": {"r2SCAN": 17.5, "PBEsol": 17.5, "RPBE": 16.1}, "how_the_path_ends": {"r2SCAN, PBEsol and RPBE": "The stress passes through a smooth peak."}, "earlier_instability": "In r²SCAN no tested phonon or long wave is clearly unstable at a strain of 15.0%, where the stress is 99% of its highest.", "peak_stress_over_modulus_under_this_load_r2SCAN": 0.069, "unstrained_crystal": {"space_group": "P-3m1 (164)", "conventional_cell_to_which_the_indices_refer": {"r2SCAN": {"a_ang": 4.214, "c_ang": 5.16, "gamma": 120.0}, "PBEsol": {"a_ang": 4.207, "c_ang": 5.151, "gamma": 120.0}, "RPBE": {"a_ang": 4.275, "c_ang": 5.236, "gamma": 120.0}}, "modulus_under_this_load_from_the_elastic_constants_r2SCAN_GPa": 244, "the_same_from_a_parabola_through_the_path's_first_three_points_r2SCAN_GPa": 242, "structure_r2SCAN": {"cell_ang": [[4.214, 0.0, 0.0], [-2.107, 3.65, 0.0], [0.0, 0.0, 5.16]], "atoms_ang": ["Pd 0.000 2.433 0.811", "Pd 2.107 1.217 4.349", "Al 0.000 0.000 0.000", "Al 0.000 2.433 3.332", "Al 2.107 1.217 1.828"]}}, "path_r2SCAN": {"columns": ["strain_percent", "stress_GPa", "energy_meV_per_atom", "volume_change_percent", "strain_along_x_percent", "strain_along_y_percent", "the_Pd–Al_bond_that_stretches_most_ang"], "rows": ["0.0 | 0.0 | 0.0 | 0.0 | 0.0 | 0.0 | 2.639", "1.0 | 2.32 | 1.2 | 0.5 | -0.2 | -0.2 | 2.671", "2.5 | 5.42 | 6.9 | 1.2 | -0.6 | -0.6 | 2.719", "5.0 | 9.41 | 25.4 | 2.4 | -1.3 | -1.3 | 2.803", "7.5 | 12.3 | 51.6 | 3.4 | -1.9 | -1.9 | 2.891", "10.0 | 14.3 | 83.1 | 4.4 | -2.6 | -2.6 | 2.984", "12.5 | 15.7 | 118.1 | 5.2 | -3.3 | -3.3 | 3.087", "15.0 | 16.7 | 155.7 | 6.2 | -3.9 | -3.9 | 3.193", "17.5 | 16.9 | 194.1 | 6.9 | -4.6 | -4.6 | 3.302", "20.0 | 16.8 | 231.7 | 7.7 | -5.3 | -5.3 | 3.416", "22.5 | 15.7 | 267.5 | 8.4 | -5.9 | -5.9 | 3.55"]}, "tests_of_stability_r2SCAN": {"columns": ["strain_percent", "lowest_phonon", "stiffness_of_the_softest_long_wave_GPa"], "rows": ["15.0 | 1.67 THz at q = (0.667, -0.333, 0) | 14.8"]}, "path_PBEsol_strain_percent_and_stress_GPa": "0.0 -0.01; 1.0 2.23; 2.5 5.25; 5.0 9.03; 7.5 11.7; 10.0 13.6; 12.5 14.9; 15.0 15.7; 17.5 16.0; 20.0 15.9; 22.5 15.0", "path_RPBE_strain_percent_and_stress_GPa": "0.0 -0.07; 1.0 1.92; 2.5 4.51; 5.0 7.7; 7.5 9.91; 10.0 11.4; 12.5 12.6; 15.0 13.1; 16.1 13.2; 17.5 13.1; 20.0 12.5", "at_the_highest_stress_r2SCAN": {"space_group": "P-3m1 (164)", "stresses_xx_yy_zz_yz_xz_xy_GPa_tension_positive": [-0.02, -0.02, 16.9, 0.0, 0.0, 0.0], "bonds_in_the_cell_with_their_lengths_unstrained_and_here_ang": ["2 Pd–Al: 2.64 to 3.30", "2 Pd–Al: 2.52 to 2.76", "3 Pd–Pd: 2.92 to 3.18", "6 Al–Al: 3.04 to 3.21", "6 Pd–Al: 2.56 to 2.56", "3 Al–Al: 2.86 to 2.83", "6 Pd–Al: 2.64 to 2.58"], "structure": {"cell_ang": [[4.02, 0.0, 0.0], [-2.01, 3.481, 0.0], [0.0, 0.0, 6.063]], "atoms_ang": ["Pd 0.000 2.321 1.084", "Pd 2.010 1.160 4.979", "Al 0.000 0.000 0.000", "Al 0.000 2.321 3.845", "Al 2.010 1.160 2.219"]}}, "run_times": ["r²SCAN relaxation of the crystal, in VASP (5 atoms): 465 s on 32 vCPUs (Intel Xeon).", "r²SCAN relaxations along the path, in VASP (5 atoms): 826 s on 32 vCPUs (AMD EPYC).", "r²SCAN single point at the peak, and a trial of moments, in VASP (5 atoms): 213 s on 32 vCPUs (AMD EPYC).", "r²SCAN phonons and stiffness of the unstrained crystal, in VASP (30 atoms): 3,166 s on 32 vCPUs (AMD EPYC).", "r²SCAN phonons and stiffness of the strained crystal, in VASP (30 atoms): 3,622 s on 32 vCPUs (Intel Xeon).", "PBEsol relaxation of the crystal, in VASP (5 atoms): 77 s on 32 vCPUs (Intel Xeon).", "PBEsol relaxations along the path, in VASP (5 atoms): 371 s on 32 vCPUs (AMD EPYC).", "RPBE relaxation of the crystal, in VASP (5 atoms): 69 s on 32 vCPUs (AMD EPYC).", "RPBE relaxations along the path, in VASP (5 atoms): 558 s on 32 vCPUs (AMD EPYC)."]}